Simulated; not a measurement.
{"property": "local vibrational modes of a defect", "host": "monoclinic HfO₂", "formula": "HfO2", "defect": "Si on a site of Hf paired with Sr on a site of Hf", "symbol": "Si_Hf–Sr_Hf", "charge": "-2", "space_group_of_the_host": "P2_1/c", "series": ["Local modes of Si on a site of Hf paired with another defect, in monoclinic HfO₂", "Local modes of Si_Hf–Sr_Hf in monoclinic HfO₂, by charge", "Local modes of Si_Hf–Sr_Hf(-2) across hosts"], "method": "Every value is calculated by DFT, and not measured, in the plane-wave PAW program VASP 6.6.1, and is in the meta-GGA r²SCAN unless it's under another method's name. The cell has 96 sites, on the lattice of r²SCAN in our DFT code, with one mean-value k-point, a cutoff of 500 eV and the PAW files Hf_sv_GW, O_GW_new, Si and Sr_sv_GW. Its charge has a uniform background, and its forces no correction for that. Each run began with a rough one in PBEsol, from neutral atoms, whose mismatch in charge can set off a BRMIX warning there. The form and spin that it starts from were the lowest at this charge in HSE06, in a search of many sites, shapes and spins in our DFT code, on an earlier build, in which this charge is stable for some Fermi levels. That leaves out states whose carrier spreads into the host's bands. Such a search misses a lower form in about 4% of cases. r²SCAN relaxed that start, and moved the light atom (Si#1) by ±0.02 Å along three axes. The other force constants began as the perfect supercell's in r²SCAN, with guessed springs for new bonds. Those that a local mode needs were then calculated, by further moves along it, until at least 95% of it lay along calculated moves. That analysis is by our own code. To compare methods, the screened hybrid HSE06 and the GGAs PBEsol and RPBE were each set to relax the defect in that cell, and to move it there along the highest of those modes, up to three (only the highest of a degenerate set), allowing for a small change in their shape. All keep that one lattice. Each method's own would change its values. There is no dispersion term, spin–orbit coupling, temperature or zero-point expansion of the lattice.", "lab_check": "For modes of heavier atoms, r²SCAN passed a check against 45 measured lines in semiconductors, with none in an oxide. It found no mode for one. Its harmonic values of the rest were 2.0% off on average and 9% at worst, and its changes between defects in one host were 8% off, with the right sign in 269 of the 270 that were over 3%. HSE06 was about 2% off, and PBEsol and RPBE 3 to 4% too low. Over both H and heavier atoms, 45 isotope shifts were 4.6% off. Most of the measured lines were read in abstracts, reviews and tables, and no mode in a gap of the host's bands was among them.", "known_error": "In 95 defects in oxides, nitrides and other crystals with wide gaps, a cell of about twice this size changed local modes by 0.5% on average and 2.6% at most, but for one that relaxed otherwise. A 2×2×2 k-mesh changed those of about 120 defects by 0.2% on average and 3% at most. Harder PAW files at 950 eV changed 115 defects' modes by 0.5% on average and 7% at most. Moving every atom changed three defects' by at most 0.2%. A mode near a band's edge can count as local in one cell and not in another, and one can be missed if it's weakly localised, above all in a gap, or if it lies mostly on a displaced neighbour. Under 1,000 cm⁻¹ HSE06's values, which come from its forces, are now and then rough. ", "definitions": "A local mode here lies outside the perfect crystal's phonon bands (over 1% above their top, or in a gap and 2.5% clear of them), and has at least 30% of its kinetic energy on the light atoms and their neighbours. The defect's other atoms may have modes of their own, which are given apart, and only where they were calculated and lie over 2% above the bands. The point group is that of the atoms within about 3 Å of the defect, to 0.05 Å. Modes that it makes degenerate are given as one, at their mean, since the cell's shape and its k-points can split them, and can lower the point group too. Wavenumbers are harmonic unless they're called anharmonic, and are for each element's commonest isotope. Whether a mode shows in infrared absorption or Raman scattering isn't calculated. A light atom's force constants and own wavenumbers are with every other atom held, along its three principal axes, and aren't lines of a spectrum. Its quartiles are those of the wavenumbers among which its kinetic energy along that axis is shared once all atoms move. Inside the host's bands these are rough, since they rest mostly on the perfect crystal's force constants, and are no sharp lines. A small v is a vacancy.", "structure_in_r²SCAN": {"shape": "One Si lies 0.57 Å from a 7-fold site of Hf, with 4 O at 1.62 to 1.71 Å. One Sr lies on a 7-fold site of Hf, with 8 O at 2.27 to 3.12 Å. Those two atoms are 3.04 Å apart.", "point_group": "C1", "atoms_Å": {"Si#1": "0.000 0.000 0.000", "O#2": "1.254 0.984 0.268", "O#3": "-0.252 -0.665 1.496", "O#4": "0.678 -1.358 -0.692", "O#5": "-1.031 0.988 -0.935", "Sr#6": "1.756 0.215 2.476"}, "largest_force_left_eV/Å": 0.004}, "electrons_in_r²SCAN": {"net_spin_μB": 0, "least_gap_within_one_spin_at_the_k_point_eV": 4.67, "energies_of_other_net_spins_above_it_unrelaxed_eV": {"2 μB": 4.78}}, "top_of_the_host's_phonon_bands_in_r²SCAN": "820 cm⁻¹, from the force constants of a perfect cell of 144 sites. Those lack the long-range field of the longest longitudinal optical waves, which may lie higher, or in a gap. Without that field a gap among the optical bands can also close, and a mode in it then isn't listed.", "local_modes": [{"r²SCAN_wavenumber_cm⁻¹": 986, "degeneracy": 1, "lies": "20% above the host's phonon bands", "motion": "It mainly stretches O#2–Si#1.", "shares_of_its_kinetic_energy": {"O#2": 0.75, "Si#1": 0.18}, "moves_for_a_longest_of_1": {"Si#1": "-0.29 -0.22 -0.07", "O#2": "0.74 0.67 0.05", "O#3": "-0.06 -0.08 0.12", "O#4": "0.02 -0.08 -0.05", "O#5": "-0.05 0.03 -0.04"}, "changes_of_bonds_with_those_moves": {"Si#1–O#2": 1.36}, "isotopes_in_r²SCAN": [{"change": "³⁰Si in place of ²⁸Si at Si#1", "wavenumber_cm⁻¹": 981, "shift_cm⁻¹": -5.8}, {"change": "¹⁸O in place of ¹⁶O at O#2", "wavenumber_cm⁻¹": 945, "shift_cm⁻¹": -41.6}], "by_method_cm⁻¹": {"r²SCAN": 986, "HSE06": 987, "PBEsol": 956, "RPBE": 966}, "methods'_range_as_%_of_their_mean": 3.2}, {"r²SCAN_wavenumber_cm⁻¹": 887, "degeneracy": 1, "lies": "8% above the host's phonon bands", "shares_of_its_kinetic_energy": {"O#3": 0.38, "O#4": 0.28, "Si#1": 0.23}, "moves_for_a_longest_of_1": {"Si#1": "0.00 0.54 -0.24", "O#2": "-0.03 0.00 -0.04", "O#3": "-0.34 -0.44 0.83", "O#4": "0.29 -0.66 -0.48", "O#5": "0.05 -0.09 0.07"}, "changes_of_bonds_with_those_moves": {"Si#1–O#2": -0.32, "Si#1–O#3": 1.41, "Si#1–O#4": 1.19, "Si#1–O#5": -0.57}, "isotopes_in_r²SCAN": [{"change": "³⁰Si in place of ²⁸Si at Si#1", "wavenumber_cm⁻¹": 881, "shift_cm⁻¹": -6.7}], "by_method_cm⁻¹": {"r²SCAN": 887, "HSE06": 895, "PBEsol": 859, "RPBE": 869}, "methods'_range_as_%_of_their_mean": 4.0}, {"r²SCAN_wavenumber_cm⁻¹": 839, "degeneracy": 1, "lies": "2% above the host's phonon bands, but so near them that the longest longitudinal optical waves, which the cell lacks, may reach it", "shares_of_its_kinetic_energy": {"O#4": 0.31, "Si#1": 0.24, "O#3": 0.2}, "moves_for_a_longest_of_1": {"Si#1": "-0.24 0.18 0.60", "O#2": "0.04 0.04 0.01", "O#3": "0.28 0.38 -0.66", "O#4": "0.34 -0.76 -0.55", "O#5": "-0.01 0.00 -0.11"}, "changes_of_bonds_with_those_moves": {"Si#1–O#3": -1.29, "Si#1–O#4": 1.48, "Si#1–O#5": 0.15}, "isotopes_in_r²SCAN": [{"change": "³⁰Si in place of ²⁸Si at Si#1", "wavenumber_cm⁻¹": 832, "shift_cm⁻¹": -6.5}], "by_method_cm⁻¹": {"r²SCAN": 839, "HSE06": 844, "PBEsol": 813, "RPBE": 823}, "methods'_range_as_%_of_their_mean": 3.8}], "light_atoms_in_r²SCAN": [{"atom": "Si#1", "neighbours_Å": {"O#2": 1.616, "O#3": 1.656, "O#4": 1.669, "O#5": 1.707}, "principal_axes": [{"axis": "-0.46 -0.88 0.14", "force_constant_eV/Å²": 41.8, "own_wavenumber_cm⁻¹": 637, "quartiles_cm⁻¹": [420, 510, 890]}, {"axis": "0.56 -0.16 0.81", "force_constant_eV/Å²": 38.5, "own_wavenumber_cm⁻¹": 611, "quartiles_cm⁻¹": [380, 580, 750]}, {"axis": "0.69 -0.45 -0.56", "force_constant_eV/Å²": 31.9, "own_wavenumber_cm⁻¹": 557, "quartiles_cm⁻¹": [310, 480, 710]}]}], "bonds_by_method_Å": {"mean from Si#1 to O#2, O#3 and O#4": {"r²SCAN": 1.647, "HSE06": 1.645, "PBEsol": 1.659, "RPBE": 1.658}}, "host_crystal": {"primitive_cell_Å": ["5.1136 0.0000 -0.0068", "0.0000 5.1816 0.0000", "-0.8647 0.0000 5.2237"], "supercell_matrices": {"96 sites": [[0, 0, -2], [2, 0, 1], [-1, -2, 0]]}}, "run_times": ["r²SCAN relaxation, force constants and local modes, in VASP, in the small cell (96 atoms): 2,967 s on 16 vCPUs (AMD EPYC).", "HSE06 relaxation and displacements, in VASP, in the small cell (96 atoms): 9,881 s on 32 vCPUs (AMD EPYC).", "PBEsol relaxation and displacements, in VASP, in the small cell (96 atoms): 2,462 s on 16 vCPUs (AMD EPYC).", "RPBE relaxation and displacements, in VASP, in the small cell (96 atoms): 2,168 s on 16 vCPUs (AMD EPYC).", "r²SCAN single point at another spin, in VASP, in the small cell (96 atoms): 282 s on 32 vCPUs (AMD EPYC)."]}